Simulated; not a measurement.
{"formula": "Bi12NbO20", "space_group": "I23", "property": "phonon spectrum", "method": {"name": "harmonic phonons by finite displacements in r²SCAN", "program": "The DFT code for the forces and phonopy 4.13 for the interpolation, with our own scripts for the force constants and sums", "known_error": "In our tests on crystals that r²SCAN makes metals without moments, the entropy at 298 K was typically 2% from the measured one and at worst 13% too low (13 crystals), the highest optical frequency at Γ, without any longitudinal shift, typically 4% and at worst 14% (14), and the zone's boundary wasn't tested."}, "notes": ["The force constants are from frozen waves at 3 distinct wavevectors, on a superlattice that is at least 17 Å across.", "The electrons are smeared by 0.15 eV, which weakens any anomaly that comes from the Fermi surface.", "The sums over the modes are given whether or not the crystal survives to each temperature, and leave out anharmonicity, thermal expansion and the electrons' part.", "The k-points can move a metal's low modes far: in our tests a denser mesh raised one by half in one metal, and made a large imaginary one real in another.", "An instability that the Fermi surface causes between the calculated wavevectors could be missed, as could a weak one to a uniform strain.", "The Debye temperature is that of a Debye spectrum with the same mean frequency, and can lie far from the usual one, which rests on the sound waves.", "The vibrations are calculated without spin–orbit coupling, which can shift them with such heavy atoms."], "caution": "Some of these results are doubtful; see the notes after them.", "structure": {"cell": {"a": 10.313}, "sites": [["Bi", "24f", 0.0211, 0.1768, 0.3246], ["Nb", "2a", 0, 0, 0], ["O", "8c", 0.1914, 0.1914, 0.1914], ["O", "8c", 0.396, 0.396, 0.396], ["O", "24f", 0.0096, 0.366, 0.7463]], "relaxed_in": "r²SCAN", "starting_structure": "a guess, made by putting other elements into another crystal's structure, and relaxing or resizing it with learned potentials"}, "values": {"has_imaginary_modes": false, "highest_frequency_cm-1": 789, "optical_frequencies_at_gamma_cm-1": [46, 46, 46, 52, 52, 52, 57, 57, 57, 57, 65, 65, 81, 81, 81, 82, 82, 83, 97, 97, 97, 103, 103, 103, 105, 105, 105, 110, 110, 110, 120, 120, 123, 123, 123, 144, 153, 153, 153, 163, 174, 174, 174, 199, 199, 199, 220, 220, 220, 226, 226, 247, 247, 247, 251, 282, 282, 287, 287, 287, 309, 309, 309, 336, 352, 352, 352, 363, 363, 366, 366, 366, 433, 433, 435, 435, 435, 468, 468, 468, 494, 494, 494, 521, 536, 536, 536, 557, 557, 557, 561, 561, 689, 689, 689, 789], "frequencies_at_zone_boundary_cm-1": {"H": [29, 29, 29, 43, 43, 43, 46, 46, 58, 58, 58, 64, 64, 64, 78, 78, 80, 80, 80, 80, 92, 92, 92, 100, 100, 100, 105, 105, 105, 107, 108, 108, 118, 118, 118, 123, 123, 123, 135, 135, 135, 138, 163, 183, 183, 183, 189, 189, 189, 206, 206, 234, 234, 234, 264, 264, 270, 270, 270, 284, 284, 284, 309, 319, 319, 319, 320, 320, 344, 344, 344, 366, 366, 366, 380, 425, 425, 425, 447, 447, 447, 471, 471, 504, 504, 504, 511, 511, 525, 525, 525, 564, 564, 564, 566, 693, 693, 693, 789], "N": [34, 35, 39, 41, 43, 47, 49, 51, 53, 54, 57, 64, 64, 68, 68, 72, 76, 78, 80, 82, 85, 93, 97, 98, 98, 102, 103, 104, 105, 107, 108, 116, 118, 118, 122, 122, 126, 129, 134, 144, 147, 155, 160, 169, 173, 180, 190, 196, 210, 215, 226, 229, 230, 236, 241, 246, 258, 260, 269, 276, 286, 293, 302, 307, 310, 318, 324, 334, 338, 351, 357, 358, 361, 370, 372, 420, 426, 431, 438, 439, 455, 458, 462, 483, 486, 504, 512, 521, 534, 540, 545, 555, 566, 570, 574, 689, 690, 692, 789]}, "dispersion_cm-1": {"(ζ, 0, 0)": {"ζ = 0": [0, 0, 0, 46, 46, 46, 52, 52, 52, 57, 57, 57, 57, 65, 65, 81, 81, 81, 82, 82, 83, 97, 97, 97, 103, 103, 103, 105, 105, 105, 110, 110, 110, 120, 120, 123, 123, 123, "…", 536, 536, 536, 557, 557, 557, 561, 561, 689, 689, 689, 789], "ζ = 1/2*": [19, 24, 38, 40, 46, 46, 48, 49, 49, 56, 59, 62, 63, 64, 69, 77, "…", 577, 689, 690, 692, 789], "ζ = 1": [29, 29, 29, 43, 43, 43, 46, 46, 58, 58, 58, 64, 64, 64, 78, 78, 80, 80, 80, 80, 92, 92, 92, 99, 99, 99, 105, 105, 105, 107, 108, 108, 118, 118, 118, 123, 123, 123, "…", 525, 525, 525, 564, 564, 564, 566, 693, 693, 693, 789]}, "(ζ, ζ, 0)": {"ζ = 0": [0, 0, 0, 46, 46, 46, 52, 52, 52, 57, 57, 57, 57, 65, 65, 81, 81, 81, 82, 82, 83, 97, 97, 97, 103, 103, 103, 105, 105, 105, 110, 110, 110, 120, 120, 123, 123, 123, "…", 536, 536, 536, 557, 557, 557, 561, 561, 689, 689, 689, 789], "ζ = 1/4*": [15, 23, 34, 39, 45, 48, 49, 51, 52, 54, 56, 60, 62, 65, 67, "…", 572, 688, 690, 691, 789], "ζ = 1/2": [34, 35, 39, 41, 43, 47, 49, 51, 53, 54, 57, 64, 64, 68, 68, "…", 574, 689, 690, 692, 789]}, "(ζ, ζ, ζ)": {"ζ = 0": [0, 0, 0, 46, 46, 46, 52, 52, 52, 57, 57, 57, 57, 65, 65, 81, 81, 81, 82, 82, 83, 97, 97, 97, 103, 103, 103, 105, 105, 105, 110, 110, 110, 120, 120, 123, 123, 123, "…", 536, 536, 536, 557, 557, 557, 561, 561, 689, 689, 689, 789], "ζ = 1/2*": [28, 43, 43, 43, 44, 49, 49, 49, 57, 57, 57, 59, 63, 66, 75, 75, 75, 78, 78, 78, 89, 89, 89, 98, 98, 98, 100, 107, 107, 107, 117, "…", 539, 548, 548, 548, 573, 573, 573, 691, 691, 691, 789], "ζ = 1": [29, 29, 29, 43, 43, 43, 46, 46, 58, 58, 58, 64, 64, 64, 78, 78, 80, 80, 80, 80, 92, 92, 92, 99, 99, 99, 105, 105, 105, 107, 108, 108, 118, 118, 118, 123, 123, 123, "…", 525, 525, 525, 564, 564, 564, 566, 693, 693, 693, 789]}}, "density_of_states": {"bin_width_cm-1": 40, "percent_of_modes": [3, 15, 16, 8, 5, 6, 6, 6, 6, 3, 4, 4, 4, 5, 3, 0, 0, 3, 0, 1]}, "mean_frequency_cm-1": 257, "mean_frequency_by_element_cm-1": {"Bi": 100, "Nb": 258, "O": 350}, "debye_temperature_of_the_mean_frequency_K": 492, "widest_gap_cm-1": 111, "branch_groups": [{"branches": 75, "range_cm-1": [0, 380], "kinetic_energy_percent": {"O": 50, "Bi": 47}}, {"branches": 20, "range_cm-1": [420, 577], "kinetic_energy_percent": {"O": 97}}, {"branches": 3, "range_cm-1": [688, 693], "kinetic_energy_percent": {"O": 78, "Nb": 21}}, {"branches": 1, "range_cm-1": [789, 789], "kinetic_energy_percent": {"O": 100}}], "zero_point_energy_meV_per_atom": 47.7, "vibrational_free_energy_meV_per_atom": {"50 K": 47, "100 K": 43, "200 K": 26, "298 K": 0, "600 K": -120, "1000 K": -336}, "vibrational_entropy_J_per_K_mol_atoms": {"50 K": 4.4, "100 K": 11.0, "200 K": 21.6, "298 K": 29.5, "600 K": 45.4, "1000 K": 57.8}, "isochoric_heat_capacity_J_per_K_mol_atoms": {"50 K": 6.9, "100 K": 12.3, "200 K": 18.4, "298 K": 21.2, "600 K": 23.8, "1000 K": 24.5}, "isochoric_specific_heat_at_298_K_J_per_g_K": 0.239, "mean_on_site_force_constant_N_per_m": {"Bi": 197, "Nb": 680, "O": 142}, "rms_displacement_along_one_axis_at_298_K_Å": null, "rms_displacement_along_one_axis_at_0_K_Å": null}, "ground_state": {"method": "r²SCAN", "program": "dft", "energy_above_hull_meV_per_atom": 31, "magnetic_order": "none"}, "notes_on_the_results": {"notes": ["The zone's boundary is listed only where a wave doubles the cell. The softest mode there has 93% of its kinetic energy on Bi. O moves furthest.", "Every element moves unusually far, at least in one direction, so the interpolation may have made a sound branch too soft. So the displacements are unsettled and may be far off, and the sums at 50 to 200 K are less sure than the rest.", "It's calculated as a metal, without LO–TO splitting, so if the real crystal has a gap, the top of each band of modes may be too low.", "The dispersion's lines are in the reciprocal axes of the conventional cell, and run from Γ up to the wave that doubles the primitive cell. A point with * is interpolated, which is least sure for the lowest branches, and can make a real mode imaginary. Here the interpolation may well make the lowest modes too soft. Only the lowest and the highest modes are listed, and … stands for the rest.", "The remaining notes are on the crystal's structure and ground state.", "The ground state's Fermi level lies about 0.4 eV above a gap of about 2.8 eV, with 1 electron between them for every 33 atoms. A functional without exact exchange, or a high symmetry, can spread out a carrier that the real crystal traps."]}, "run_times": {"this_property": ["r²SCAN single point, 78 runs: from 25 s (33 atoms, 128 k-points) to 7.5 min (66 atoms, 64 k-points) on 16 vCPUs, summing to 5.4 h.", "phonopy, phonon spectrum and thermal properties from given force constants (33 atoms): 2 s on 4 vCPUs (Intel Xeon).", "phonopy, phonon density of states from given force constants (33 atoms): 2 s on 4 vCPUs (Intel Xeon).", "phonopy, phonon dispersion from given force constants (33 atoms): 3 s on 4 vCPUs (Intel Xeon).", "Together these used 86 vCPU-hours."]}}